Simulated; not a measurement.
{"property": "local vibrational modes of a defect", "host": "4H-SiC", "formula": "SiC", "defect": "B on a site of Si paired with S on a site of C", "symbol": "B_Si–S_C", "charge": "0", "space_group_of_the_host": "P6_3mc", "series": ["Local modes of B on a site of Si paired with another defect, in 4H-SiC", "Local modes of B_Si–S_C in 4H-SiC, by charge", "Local modes of B_Si–S_C(0) across hosts"], "method": "Every value is calculated by DFT, and not measured, in the plane-wave PAW program VASP 6.6.1, and is in the meta-GGA r²SCAN unless it's under another method's name. The cell has 96 sites, on the lattice of r²SCAN in our DFT code, with one mean-value k-point, a cutoff of 500 eV and the PAW files B_GW, C_GW_new, S_GW and Si. Each run began with a rough one in PBEsol. The form and spin that it starts from were the lowest at this charge in HSE06, in a search of many sites, shapes and spins in our DFT code, on an earlier build, in which this charge is stable for some Fermi levels. That leaves out states whose carrier spreads into the host's bands. Such a search misses a lower form in about 4% of cases. r²SCAN relaxed that start, and moved the light atom (B#1) by ±0.02 Å along three axes. The other force constants began as the perfect supercell's in r²SCAN, with guessed springs for new bonds. Those that a local mode needs were then calculated, by further moves along it, until at least 95% of it lay along calculated moves. That analysis is by our own code. To compare methods, the screened hybrid HSE06 and the GGAs PBEsol and RPBE were each set to relax the defect in that cell, and to move one light atom there along its stiffest axis. All keep that one lattice. Each method's own would change its values. There is no dispersion term, spin–orbit coupling, temperature or zero-point expansion of the lattice.", "lab_check": "For modes of heavier atoms, r²SCAN passed a check against 45 measured lines in semiconductors, with none in an oxide. It found no mode for one. Its harmonic values of the rest were 2.0% off on average and 9% at worst, and its changes between defects in one host were 8% off, with the right sign in 269 of the 270 that were over 3%. HSE06 was about 2% off, and PBEsol and RPBE 3 to 4% too low. Over both H and heavier atoms, 45 isotope shifts were 4.6% off. Most of the measured lines were read in abstracts, reviews and tables, and no mode in a gap of the host's bands was among them.", "known_error": "In 95 defects in oxides, nitrides and other crystals with wide gaps, a cell of about twice this size changed local modes by 0.5% on average and 2.6% at most, but for one that relaxed otherwise. A 2×2×2 k-mesh changed those of about 120 defects by 0.2% on average and 3% at most. Harder PAW files at 950 eV changed 115 defects' modes by 0.5% on average and 7% at most. Moving every atom changed three defects' by at most 0.2%. A mode near a band's edge can count as local in one cell and not in another, and one can be missed if it's weakly localised, above all in a gap, or if it lies mostly on a displaced neighbour. Under 1,000 cm⁻¹ HSE06's values, which come from its forces, are now and then rough. ", "definitions": "A local mode here lies outside the perfect crystal's phonon bands (over 1% above their top, or in a gap and 2.5% clear of them), and has at least 30% of its kinetic energy on the light atoms and their neighbours. The defect's other atoms may have modes of their own, which are given apart, and only where they were calculated and lie over 2% above the bands. The point group is that of the atoms within about 3 Å of the defect, to 0.05 Å. Modes that it makes degenerate are given as one, at their mean, since the cell's shape and its k-points can split them, and can lower the point group too. Wavenumbers are harmonic unless they're called anharmonic, and are for each element's commonest isotope. Whether a mode shows in infrared absorption or Raman scattering isn't calculated. A light atom's force constants and own wavenumbers are with every other atom held, along its three principal axes, and aren't lines of a spectrum. Its quartiles are those of the wavenumbers among which its kinetic energy along that axis is shared once all atoms move. Inside the host's bands these are rough, since they rest mostly on the perfect crystal's force constants, and are no sharp lines. A small v is a vacancy.", "notes": ["In the search this charge was stable over less than 0.15 eV of Fermi levels in HSE06, so it may not occur in equilibrium.", "Its unpaired electrons lie otherwise than in the search."], "structure_in_r²SCAN": {"shape": "One S lies on a 4-fold site of C, with 1 B at 2.09 Å and 3 Si at 2.19 Å. One B lies 0.31 Å from a 4-fold site of Si, with 3 C at 1.69 to 1.70 Å and 1 S at 2.09 Å. Those two atoms are 2.09 Å apart.", "point_group": "C3v", "atoms_Å": {"B#1": "0.000 0.000 0.000", "C#2": "0.002 1.660 -0.324", "C#3": "-1.439 -0.835 -0.325", "C#4": "1.442 -0.834 -0.323", "S#5": "-0.005 0.003 2.091"}, "largest_force_left_eV/Å": 0.004}, "electrons_in_r²SCAN": {"net_spin_μB": 1, "least_gap_within_one_spin_at_the_k_point_eV": 0.57, "energies_of_other_net_spins_above_it_unrelaxed_eV": {"3 μB": 3.15}}, "top_of_the_host's_phonon_bands_in_r²SCAN": "956 cm⁻¹, from the force constants of a perfect cell of 160 sites. Those lack the long-range field of the longest longitudinal optical waves, which may lie higher, or in a gap. Without that field a gap among the optical bands can also close, and a mode in it then isn't listed.", "local_modes": "In r²SCAN none was found about B#1, whose motion is shared among the host's own modes, or only weakly localised.", "light_atoms_in_r²SCAN": [{"atom": "B#1", "neighbours_Å": {"C#2": 1.691, "C#3": 1.695, "C#4": 1.697, "S#5": 2.091}, "principal_axes": [{"axis": "-0.27 -0.96 0.00", "force_constant_eV/Å²": 18.8, "own_wavenumber_cm⁻¹": 682, "quartiles_cm⁻¹": [530, 650, 820]}, {"axis": "-0.96 0.27 -0.01", "force_constant_eV/Å²": 18.5, "own_wavenumber_cm⁻¹": 676, "quartiles_cm⁻¹": [530, 620, 800]}, {"axis": "-0.01 0.01 1.00", "force_constant_eV/Å²": 12.3, "own_wavenumber_cm⁻¹": 551, "quartiles_cm⁻¹": [460, 560, 560]}]}], "own_wavenumber_of_B#1_along_its_stiffest_axis": {"by_method_cm⁻¹": {"r²SCAN": 682, "HSE06": 705, "PBEsol": 692, "RPBE": 693}, "methods'_range_as_%_of_their_mean": 3.2}, "bonds_by_method_Å": {"mean from B#1 to C#2, C#3 and C#4": {"r²SCAN": 1.694, "HSE06": 1.691, "PBEsol": 1.686, "RPBE": 1.688}}, "host_crystal": {"primitive_cell_Å": ["3.0779 0.0000 0.0000", "-1.5390 2.6655 0.0000", "0.0000 0.0000 10.0772"], "supercell_matrices": {"96 sites": [[4, 2, 0], [-2, 2, 0], [1, 2, 1]]}}, "run_times": ["r²SCAN relaxation, force constants and local modes, in VASP, in the small cell (96 atoms): 6,390 s on 16 vCPUs (AMD EPYC).", "HSE06 relaxation and displacements, in VASP, in the small cell (96 atoms): 1,537 s on 32 vCPUs (Intel Xeon).", "PBEsol relaxation and displacements, in VASP, in the small cell (96 atoms): 556 s on 16 vCPUs (AMD EPYC).", "RPBE relaxation and displacements, in VASP, in the small cell (96 atoms): 388 s on 16 vCPUs (AMD EPYC).", "r²SCAN single point at another spin, in VASP, in the small cell (96 atoms): 229 s on 16 vCPUs (AMD EPYC)."]}